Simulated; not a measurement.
{"series": "Core-level shifts of the host's atoms around an interstitial guest in bixbyite Y₂O₃", "what_changes": "the guest and the charge, and with them at times the shape or the kind of site", "about": "These values are gathered from the members' own records, and the series may have further members that aren't given here. A pair of members is compared in the methods that have both. The methods disagree on it if two put it in opposite orders, each by more than any stated margin, and it's otherwise too close to tell if one is within that margin. Signs are counted likewise. A percentage is null where the mean size is within the margin. Agreement between methods doesn't show that they're right.", "quantities": [{"quantity": "the Y 3d shift of the defect's own Y, or else of the one whose bonds it changes most, or if our count of bonds finds none, of the one within 5.5 Å that has the largest initial-state shift, against its own site in the perfect crystal (or, if it's on none, the mean of the sites), in eV", "methods_and_checks": ["Each is a ΔSCF shift in VASP, with a whole core hole, on r²SCAN's structure in a cell of 160 sites, and is positive for a higher binding energy. A small v is a vacancy. This method missed its lab check: r²SCAN's shifts of hosts' atoms were a mean 56% off those measured for the same bonds at surfaces, at interfaces and in films, mostly too large at charged defects and too small at neutral ones, and its shifts of guests were 89% off. That of Si–H in silicon had the wrong sign, and no metal's line was checked."], "members": [{"member": "H_i(+1)", "note": "The Y is on or near a site of its own, 2.3 Å from the nearest part of the defect, and has 6 O at 2.22 to 2.36 Å and 1 H at 2.32 Å.", "r²SCAN": 0.31, "HSE06": 0.33, "PBEsol": 0.29}, {"member": "H_i(-1)", "note": "The Y is on or near a site of its own, 2.3 Å from the nearest part of the defect, and has 6 O at 2.24 to 2.39 Å and 1 H at 2.31 Å.", "r²SCAN": -0.31, "HSE06": -0.33, "PBEsol": -0.31}], "agreement": {"margin": 0.1, "all methods": {"on_each_member's_sign": {"agree": 2, "disagree": 0}, "on_each_pair's_order": {"agree": 1, "disagree": 0}}, "HSE06 against r²SCAN": {"on_each_member's_sign": {"agree": 2, "disagree": 0}, "on_each_pair's_order": {"agree": 1, "disagree": 0}, "mean_difference": 0.0, "mean_absolute_difference_as_percent_of_the_mean_size": 6.5, "mean_absolute_difference_in_changes_between_members_as_percent_of_their_mean_size": 6.5}, "PBEsol against r²SCAN": {"on_each_member's_sign": {"agree": 2, "disagree": 0}, "on_each_pair's_order": {"agree": 1, "disagree": 0}, "mean_difference": -0.01, "mean_absolute_difference_as_percent_of_the_mean_size": 3.2, "mean_absolute_difference_in_changes_between_members_as_percent_of_their_mean_size": 3.2}}}, {"quantity": "the O 1s shift of any O that is bonded to H, or else of the defect's own O, or else of the one whose bonds it changes most, or if our count of bonds finds none, of the one within 5.5 Å that has the largest initial-state shift, against its own site in the perfect crystal (or, if it's on none, the mean of the sites), in eV", "methods_and_checks": ["Each is a ΔSCF shift in VASP, with a whole core hole, on r²SCAN's structure in a cell of 160 sites, and is positive for a higher binding energy. A small v is a vacancy. This method missed its lab check: r²SCAN's shifts of hosts' atoms were a mean 56% off those measured for the same bonds at surfaces, at interfaces and in films, mostly too large at charged defects and too small at neutral ones, and its shifts of guests were 89% off. That of Si–H in silicon had the wrong sign, and no metal's line was checked."], "members": [{"member": "H_i(+1)", "note": "The O is on or near a site of its own, 1.0 Å from the nearest part of the defect, and has 1 H at 0.99 Å, 4 Y at 2.36 to 2.68 Å and 1 O at 2.74 Å.", "r²SCAN": 2.8, "HSE06": 2.85, "PBEsol": 2.56}, {"member": "H_i(-1)", "note": "The O is on or near a site of its own, 2.5 Å from the nearest part of the defect, and has 4 Y at 2.21 to 2.29 Å. It was chosen for its initial-state shift.", "r²SCAN": -0.38, "HSE06": -0.39, "PBEsol": -0.35}], "agreement": {"margin": 0.1, "all methods": {"on_each_member's_sign": {"agree": 2, "disagree": 0}, "on_each_pair's_order": {"agree": 1, "disagree": 0}}, "HSE06 against r²SCAN": {"on_each_member's_sign": {"agree": 2, "disagree": 0}, "on_each_pair's_order": {"agree": 1, "disagree": 0}, "mean_difference": 0.02, "mean_absolute_difference_as_percent_of_the_mean_size": 1.9, "mean_absolute_difference_in_changes_between_members_as_percent_of_their_mean_size": 1.9}, "PBEsol against r²SCAN": {"on_each_member's_sign": {"agree": 2, "disagree": 0}, "on_each_pair's_order": {"agree": 1, "disagree": 0}, "mean_difference": -0.105, "mean_absolute_difference_as_percent_of_the_mean_size": 8.5, "mean_absolute_difference_in_changes_between_members_as_percent_of_their_mean_size": 8.5}}}]}